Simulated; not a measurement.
{"film": "amorphous InGaZnO₄ (cooled at 270 K/ps)", "defect": "two H in an oxygen vacancy", "series": "Pairs of H in oxygen vacancies in amorphous InGaZnO₄ (cooled at 270 K/ps), from site to site", "method": "Plane-wave PAW DFT in our DFT code, at the one k-point (¼, ¼, ¼) and at the film's own fixed lattice. r²SCAN found the structures, with the middle of a smooth cutoff at 330 eV in the searches and then at 540 eV. HSE06, DD-PBE0 and HISS are single points at those structures, at 510 eV. DD-PBE0 has 1/ε∞ = 0.279 of exact exchange, by the film's calculated ε∞, and HISS is a double range-separated hybrid. An even number of electrons was relaxed without spin, and then tested for a lower magnetic state in r²SCAN, but in the hybrids only at saddles with a narrow gap. \"HSE06, relaxed\" is no single point, but has each structure converged again in HSE06. At each charge DFT relaxed starting structures about the site, and for a full shell that stayed there a learned potential proposed more. The lowest form at the site was taken, which needn't be the lowest in the cell. Where hops were searched, it then settled, step by step, into any lower minimum that it reaches with its electrons kept, either over less than 0.2 eV or, if that minimum is no hop away, by a way no higher than its lowest hop. Values are for the settled form unless they say otherwise. At charge 0 only forms with both H on metals were searched, and others may lie lower. At +2, which was searched less widely, the pair is H₂, or one H on metal with a hydroxyl near it. A hop moves an O or H by over 1.5 Å to another site, or changes what an H is bonded to. It keeps any trapped electrons at every minimum and saddle on its way, and in r²SCAN has a barrier back of at least 0.15 eV. Its barrier is r²SCAN's highest saddle over the start, with no zero-point energy or correction for images. Where it has several, those within 0.1 eV of that one were tested too, and some lower ones, as where its prefactor is large. Its rate adds the waiting time over any of them that lengthens the wait by a quarter or more in some method. An untested one may still be the slowest. A rate is along that one way, and counts no time in any minimum but the start. A hop's end may fall further. A single hop may be undone, so these aren't the activation energies of diffusion. Climbing-image nudged elastic bands (NEBs) ran towards the likeliest neighbouring minima. A saddle was sought at each hump, and any that converged was relaxed down both sides, until saddles, or NEBs with no hump, joined the two ends, or a few rounds had run. The lowest hops found are given, with each sort of end in turn. Rates are from harmonic transition-state theory with quantum modes and no thermal expansion, times Skodje and Truhlar's tunnelling factor for a parabolic barrier. A prefactor is one saddle's rate divided by exp(−barrier/kT), so it includes the zero-point energy, which the barrier leaves out. Every method's rate has r²SCAN's prefactor, in which any other mode within 15 cm⁻¹ of zero counts as 15. The modes are the whole cell's, at the lower cutoff. Structures and charges are r²SCAN's. In, Ga and Zn count as bonded to O within 2.65, 2.35 and 2.5 Å, and to H within 2.45, 2.2 and 2.25. A bond to O is broken or made if it passes that by 0.15 Å on both sides. Coordinates are in Å from the O, the vacant site, the H or the middle of two H.", "film's_making": "The film is modelled by 8 cubic, periodic and stoichiometric cells of 168 atoms, with no surface and no hydrogen of their own. A learned potential cooled each from a melt, at 270 K/ps from 1,900 to 700 K, at no pressure. r²SCAN relaxed the cells to zero pressure, though a cube keeps a shear stress of about 1 GPa, and aged them: it put a vacancy (neutral, and +2) or a proton at each O, or a hydride beside each metal atom, relaxed, undid that and relaxed again, and kept any form that was over 0.04 eV lower with no O–O or metal–metal bond. A wider search can still find lower ones. A sputtered or ALD film isn't made so, and its structure may differ.", "known_errors": "At 34 sites r²SCAN's search was repeated with twice the effort and another seed. Of their 50 lowest barriers, 37 stayed within 0.05 eV. The rest moved by a median of 24%, and three several-fold, mostly as the defect began in another form. At the full cutoff and with opposite finite differences, 12 hops' r²SCAN prefactors moved by 0.08 of a decade (root mean square; 20%), but the harmonic approximation itself wasn't tested. Converged again in cells eight times as large, in r²SCAN at the lower cutoff, 61 barriers moved by 0.10 eV (root mean square; 12% of their mean), and most where the defect rearranges the film widely. Nine more had saddles whose filled level lay over r²SCAN's conduction edge or within 0.3 eV of it, and at least four of those ionised. Even with their electrons kept at the defect, the nine fell by 25% on average (17% in HSE06 at those structures), and two by over 75%. At the same structures, 31 r²SCAN barriers differed in VASP by 0.05 eV (root mean square; 6%). Against the RPA at the same structures, 36 barriers of defects with H were on average 12% lower in r²SCAN, and 7 to 8% in HSE06 and DD-PBE0, while HISS's scattered by 12%. For 24 of bare vacancies, the root mean square difference was 5% in HSE06 and DD-PBE0, 10% in r²SCAN and 14% in HISS.", "lab_check": "We found no measured barrier or rate that is known to be this defect's, so these values are unchecked. Models of films' anneals and transistors' drift that were built on like calculations have missed their tests against measurements.", "cell": {"atoms": "In24 Ga24 Zn24 O96", "side_Å": 12.9, "film's_density_g/cm³": 5.75}, "site": "cell 7, site 73 (In2Ga2), an O that was chosen at random, apart from its cell's others", "charges": [{"charge": "0", "start": {"vacant_O_site_in_the_perfect_film": {"its_metals_(and_how_many_O_each_has)": "Ga at 1.90 Å (5 O), Ga at 2.04 Å (5 O), In at 2.12 Å (6 O), In at 2.30 Å (6 O)", "Bader_charge_e": -1.31, "electron's_potential_energy_over_the_mean_at_O_eV": -0.1}, "hydrogen_is": "two H on metals", "hydrogen": [{"nearest_O_Å": 2.394, "its_metals": "Ga at 1.70 Å (4 O), In at 1.98 Å (5 O)", "other_H_Å": 2.574, "Bader_charge_e": -0.5}, {"nearest_O_Å": 2.453, "its_metals": "Ga at 1.74 Å (4 O), In at 1.97 Å (4 O)", "other_H_Å": 2.574, "Bader_charge_e": -0.5}]}, "search": "61 relaxations at neighbouring places, 23 NEBs and 26 saddles", "ionising": "It can give electrons to the conduction band, as it becomes one H on metal and a hydroxyl. In r²SCAN the lowest such way found has its top 1.23 eV over the start. That is only an upper bound, and has no rate, since the band lies well over its true edge at this k-point.", "hops": [{"hop": "H moves among the metals", "saddles_on_the_way": 1, "H_moves_Å": [0.19, 3.04], "film's_change": {"furthest_move": "Zn by 0.96 Å", "move_over_0.5_Å": "1 Zn and 2 O", "bonds_broken": "1 In–O and 1 Zn–O", "bonds_made": "2 Zn–O"}, "saddle": {"its_unstable_mode_moves_most": "H", "hydrogen": [{"nearest_O_Å": 2.413, "its_metals": "Ga at 1.71 Å (4 O), In at 1.94 Å (5 O)", "other_H_Å": 3.129, "Bader_charge_e": -0.49}, {"nearest_O_Å": 2.388, "its_metals": "In at 2.09 Å (4 O), In at 2.14 Å (5 O), In at 2.35 Å (5 O)", "other_H_Å": 3.129, "Bader_charge_e": -0.5}], "atoms_within_3.5_Å_of_the_moving_H_xyz": "H 0.00 0.00 0.00; In -0.17 2.07 0.25; In 0.73 -0.97 1.76; In -1.47 0.04 -1.83; O 0.99 1.15 1.84; O 0.20 -1.48 -1.92; O -2.02 1.49 -0.44; Ga 1.90 -1.01 -1.45; O 2.24 -1.53 0.30; Ga -0.78 -2.68 -0.93; O -2.34 -1.68 -0.93; H -0.34 1.23 -2.86; O -0.03 -3.16 0.72; O -0.77 -0.76 3.22; O 2.49 0.53 -2.37", "imaginary_wavenumber_cm⁻¹": 242}, "end": {"hydrogen_is": "two H on metals", "hydrogen": [{"nearest_O_Å": 2.428, "its_metals": "Ga at 1.71 Å (4 O), In at 1.97 Å (5 O)", "other_H_Å": 4.48, "Bader_charge_e": -0.5}, {"nearest_O_Å": 2.503, "its_metals": "In at 1.72 Å (4 O)", "other_H_Å": 4.48, "Bader_charge_e": -0.35}]}, "end_over_the_start_eV": {"r²SCAN": -0.12, "HSE06": -0.3, "DD-PBE0": -0.36, "HISS": -0.63, "HSE06, relaxed": -0.29}, "barrier_eV": {"r²SCAN": 0.43, "HSE06": 0.42, "DD-PBE0": 0.42, "HISS": 0.43, "HSE06, relaxed": 0.42}, "barrier's_range_across_methods": {"eV": 0.02, "percent_of_their_mean": 5}, "zero-point_change_eV": -0.05, "rates": {"100 °C": {"prefactor_THz": 150.0, "log10_of_the_rate_per_second": {"r²SCAN": 8.3, "HSE06": 8.5, "DD-PBE0": 8.6, "HISS": 8.4, "HSE06, relaxed": 8.5}, "range_in_decades": 0.3, "H's_rate_over_D's": 1.6}, "250 °C": {"prefactor_THz": 120.0, "log10_of_the_rate_per_second": {"r²SCAN": 9.9, "HSE06": 10.1, "DD-PBE0": 10.1, "HISS": 9.9, "HSE06, relaxed": 10.0}, "range_in_decades": 0.2, "H's_rate_over_D's": 1.4}, "400 °C": {"prefactor_THz": 100.0, "log10_of_the_rate_per_second": {"r²SCAN": 10.8, "HSE06": 10.9, "DD-PBE0": 10.9, "HISS": 10.8, "HSE06, relaxed": 10.9}, "range_in_decades": 0.1, "H's_rate_over_D's": 1.4}}}, {"hop": "from two H on metals to one H on metal and a hydroxyl", "saddles_on_the_way": 2, "H_moves_Å": [2.89, 2.2], "film's_change": {"furthest_move": "Zn by 0.85 Å", "move_over_0.5_Å": "1 Zn and 2 O", "bonds_broken": "2 In–O and 1 Zn–O", "bonds_made": "1 In–O and 1 Zn–O"}, "saddle": {"its_unstable_mode_moves_most": "H", "hydrogen": [{"nearest_O_Å": 1.374, "next_O_Å": 2.74, "between_those_O_Å": 3.75, "nearest_O's_metals": "Ga at 1.84 Å (4 O), Zn at 1.89 Å (5 O), In at 2.09 Å (5 O)", "its_metals": "In at 1.79 Å (4 O), In at 2.37 Å (5 O)", "other_H_Å": 2.904, "Bader_charge_e": 0.03}, {"nearest_O_Å": 2.478, "its_metals": "Ga at 1.71 Å (4 O), In at 1.99 Å (5 O)", "other_H_Å": 2.904, "Bader_charge_e": -0.49}], "atoms_within_3.5_Å_of_the_moving_H_xyz": "H 0.00 0.00 0.00; O -0.40 -1.21 0.51; In 0.28 1.72 -0.44; In 1.52 -1.24 1.33; Ga -2.15 -0.81 0.90; O 0.08 0.78 -2.63; Zn -0.51 -2.67 -0.69; O -2.82 0.15 -0.52; H 2.85 0.01 0.55; O 1.83 -2.19 -0.71; O 0.96 0.17 2.79; O -1.62 2.51 -1.22; O 0.18 3.09 1.22; In -2.06 0.76 -2.51; O -2.28 0.10 2.44; Zn 0.28 -1.02 -3.32", "imaginary_wavenumber_cm⁻¹": 597}, "end": {"hydrogen_is": "one H on metal and a hydroxyl", "hydrogen": [{"nearest_O_Å": 1.002, "next_O_Å": 2.68, "between_those_O_Å": 3.6, "nearest_O's_metals": "Ga at 1.92 Å (4 O), Zn at 1.96 Å (4 O), In at 2.16 Å (5 O)", "other_H_Å": 3.288, "Bader_charge_e": 0.48}, {"nearest_O_Å": 2.486, "its_metals": "Ga at 1.71 Å (4 O), In at 1.99 Å (5 O)", "other_H_Å": 3.288, "Bader_charge_e": -0.5}], "trapped_electrons": {"of_the_highest_filled_level": "In with 4 O has 24% (and gains 0.86 e)"}}, "end_over_the_start_eV": {"r²SCAN": 0.78, "HSE06": 0.64, "DD-PBE0": 0.65, "HISS": 0.6, "HSE06, relaxed": 0.63}, "barrier_eV": {"r²SCAN": 1.06, "HSE06": 0.94, "DD-PBE0": 0.92, "HISS": 0.79, "HSE06, relaxed": 0.95}, "barrier's_range_across_methods": {"eV": 0.27, "percent_of_their_mean": 29}, "zero-point_change_eV": 0.02, "rates": {"100 °C": {"prefactor_THz": 12.0, "log10_of_the_rate_per_second": {"r²SCAN": -1.3, "HSE06": 0.4, "DD-PBE0": 0.6, "HISS": 2.3, "HSE06, relaxed": 0.2}, "range_in_decades": 3.6, "H's_rate_over_D's": 1.8}, "250 °C": {"prefactor_THz": 12.0, "log10_of_the_rate_per_second": {"r²SCAN": 2.8, "HSE06": 4.0, "DD-PBE0": 4.2, "HISS": 5.4, "HSE06, relaxed": 3.9}, "range_in_decades": 2.6, "H's_rate_over_D's": 1.5}, "400 °C": {"prefactor_THz": 11.0, "log10_of_the_rate_per_second": {"r²SCAN": 5.1, "HSE06": 6.0, "DD-PBE0": 6.2, "HISS": 7.1, "HSE06, relaxed": 6.0}, "range_in_decades": 2.0, "H's_rate_over_D's": 1.4}}, "notes": ["At the end, in r²SCAN and HSE06, the highest filled level lies over the conduction edge or within 0.3 eV of it, so in a larger cell the band may take its electrons."]}, {"hop": "from two H on metals to H₂", "saddles_on_the_way": 1, "H_moves_Å": [2.23, 0.41], "film's_change": {"furthest_move": "In by 0.37 Å"}, "saddle": {"its_unstable_mode_moves_most": "H", "hydrogen": [{"nearest_O_Å": 2.427, "its_metals": "Ga at 1.92 Å (4 O), In at 2.18 Å (5 O)", "other_H_Å": 1.019, "Bader_charge_e": -0.17}, {"nearest_O_Å": 2.382, "its_metals": "Ga at 2.02 Å (4 O), In at 2.13 Å (4 O)", "other_H_Å": 1.019, "Bader_charge_e": -0.33}], "atoms_within_3.5_Å_of_the_moving_H_xyz": "H 0.00 0.00 0.00; H 0.43 -0.27 0.88; Ga 0.00 1.48 -1.23; In -1.92 -1.03 -0.03; O -0.22 2.35 0.57; In -0.59 1.09 2.16; O -0.29 -2.48 0.25; O 2.39 -0.67 -0.41; Ga 1.44 -2.00 0.61; O -2.35 0.22 1.59; Ga 2.76 1.16 0.05; O 1.82 2.02 -1.31; O 0.02 0.59 -3.13; O 2.39 1.37 1.83; Ga -0.52 -1.20 -3.14; O -1.72 -2.13 -2.08", "imaginary_wavenumber_cm⁻¹": 936}, "end": {"hydrogen_is": "H₂", "hydrogen": [{"nearest_O_Å": 2.203, "its_metals": "In at 2.38 Å (4 O)", "other_H_Å": 0.753, "Bader_charge_e": -0.05}, {"nearest_O_Å": 1.947, "its_metals": "In at 2.24 Å (4 O)", "other_H_Å": 0.753, "Bader_charge_e": -0.01}], "trapped_electrons": {"of_the_highest_filled_level": "Ga with 4 O has 18% (and gains 0.59 e), In with 5 O has 14% (and gains 0.48 e)", "closest_of_those_metals": "Ga–In at 3.12 Å, against 3.83 in the perfect film"}}, "end_over_the_start_eV": {"r²SCAN": 0.95, "HSE06": 0.92, "DD-PBE0": 0.96, "HISS": 1.08, "HSE06, relaxed": 0.94}, "barrier_eV": {"r²SCAN": 1.5, "HSE06": 1.54, "DD-PBE0": 1.59, "HISS": 1.74, "HSE06, relaxed": 1.56}, "barrier's_range_across_methods": {"eV": 0.24, "percent_of_their_mean": 15}, "zero-point_change_eV": -0.08, "rates": {"100 °C": {"prefactor_THz": 180.0, "log10_of_the_rate_per_second": {"HSE06": -6.6, "DD-PBE0": -7.3, "HISS": -9.3, "HSE06, relaxed": -6.8}, "range_in_decades": 2.6, "H's_rate_over_D's": 2.6}, "250 °C": {"prefactor_THz": 85.0, "log10_of_the_rate_per_second": {"HSE06": -0.9, "DD-PBE0": -1.4, "HISS": -2.8, "HSE06, relaxed": -1.1}, "range_in_decades": 1.9, "H's_rate_over_D's": 1.9}, "400 °C": {"prefactor_THz": 62.0, "log10_of_the_rate_per_second": {"HSE06": 2.2, "DD-PBE0": 1.9, "HISS": 0.8, "HSE06, relaxed": 2.1}, "range_in_decades": 1.5, "H's_rate_over_D's": 1.7}}, "notes": ["At the saddle, in r²SCAN, the highest filled level lies over the conduction edge or within 0.3 eV of it, so in a larger cell the band may take its electrons."]}]}], "note_on_the_runs": "A run of rough relaxations has up to four, with the time of all and the steps of the longest.", "run_times": ["rough r²SCAN relaxations of a search, in our DFT code, 16 runs (169 atoms): 289 to 679 s each on 8 vCPUs (AMD EPYC, Intel Xeon).", "rough r²SCAN bands, with their saddles and descents, in our DFT code, 23 runs (169 atoms): 120 to 2,892 s each on 8 vCPUs (AMD EPYC, Intel Xeon).", "r²SCAN saddle search and single point, in our DFT code, 4 runs (169 atoms): 206 to 268 s each on 8 vCPUs (AMD EPYC).", "single points in HSE06, DD-PBE0, HISS, with the search for lower states, in our DFT code, 6 runs (169 atoms): 38 to 111 s each on one H200.", "HSE06 saddle search and single point, in our DFT code, 3 runs (169 atoms): 29 to 34 s each on one H200.", "r²SCAN relaxation and single point, in our DFT code, 3 runs (169 atoms): 192 to 259 s each on 8 vCPUs (AMD EPYC).", "HSE06 relaxation and single point, in our DFT code, 3 runs (169 atoms): 23 to 27 s each on one H200.", "the whole cell's rough r²SCAN force constants, by finite differences, in our DFT code, 4 runs (169 atoms): 179 to 191 s each on one H200."]}